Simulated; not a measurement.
{"formula": "FrCeZnSe3", "space_group": "Cmcm", "property": "Bader charges", "method": {"name": "r²SCAN+rVV10, with Bader's analysis of the density", "program": "our DFT code", "known_error": "In our tests on over 100 crystals, our DFT code's and VASP's mean charges of an element differed by 0.01 e in the median, and by about 0.3 e at most, in perchlorates, where our DFT code's match a calculation with all the electrons."}, "notes": ["A Bader charge is not an oxidation state: in a salt it's usually smaller, and in an alloy it also counts how the atoms share the space.", "Our own script averages the atoms' charges, and gives any maximum of the density on a bond between two like atoms of a non-metal or metalloid to those atoms.", "The values leave out spin–orbit coupling.", "The remaining notes are on the crystal's structure and ground state.", "Nearly all the compounds of Fr from which the hull is built are copies of like elements' compounds, so a missing competing phase is likelier than usual.", "r²SCAN leaves the 4f electron of trivalent Ce at the Fermi level, which can make an insulator a metal. A partly filled 4f shell has several states in r²SCAN, and a calculation can end in one that is up to 0.1 eV per atom above the lowest.", "r²SCAN+rVV10 can choose the wrong magnetic order, or give one to a crystal that really has none."], "caution": "The crystal's structure or ground state is in some doubt; see the notes after the results.", "structure": {"cell": {"a": 4.275, "b": 16.035, "c": 11.327}, "sites": [["Fr", "4c", 0, 0.2607, 0.25], ["Ce", "4a", 0, 0, 0], ["Zn", "4c", 0, 0.5409, 0.25], ["Se", "4c", 0, 0.9485, 0.25], ["Se", "8f", 0, 0.3803, 0.5666]], "relaxed_in": "r²SCAN+rVV10", "starting_structure": "a guess, made by putting other elements into another crystal's structure, with its cell estimated from like compounds, by learned potentials and a fit to DFT's volumes"}, "values": {"mean_charges_e": {"Fr": 0.82, "Ce": 1.8, "Zn": 0.72, "Se": -1.11}, "mean_basin_volumes_Å3": {"Fr": 43.0, "Ce": 20.9, "Zn": 14.9, "Se": 38.4}}, "ground_state": {"method": "r²SCAN+rVV10", "program": "our DFT code", "energy_above_hull_meV_per_atom": 0, "magnetic_order": "antiferromagnetic"}, "notes_on_the_results": {"notes": ["The remaining notes are on the crystal's structure and ground state.", "Beside the open 4f shell of trivalent Ce, the gap in r²SCAN+rVV10 usually opens at the 4f levels, and one of this size was typically a third of HSE06's in our tests."]}, "run_times": {"this_property": ["Our DFT code, r²SCAN+rVV10 single point with Bader charges (24 atoms, 72 k-points, spin-polarised): 2.1 min on 16 vCPUs (Intel Xeon)."]}}